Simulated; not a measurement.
{"formula": "K2MgSn2S6", "space_group": "C2/m", "property": "phonon spectrum", "method": {"name": "harmonic phonons by finite displacements in r²SCAN+rVV10", "program": "The DFT code for the forces and phonopy 4.13 for the dynamical matrices, with our own scripts for the force constants, their interpolation and the sums", "known_error": "In our tests of r²SCAN on insulators without moments, the highest optical frequency at Γ, without any longitudinal shift, was typically 1.3% from the measured one (91 crystals) and the entropy at 298 K 1.2% (62), with nine in ten within about 6 and 4%, but one soft polar mode was 30% too low. Those tests had phonopy's usual interpolation, and not this one, which hasn't been tested against measurement. It's least sure for the softest sound waves, which it can make too stiff or too soft, and so for the displacements, above all in layers, chains or molecules."}, "notes": ["The force constants are from frozen waves at 6 distinct wavevectors, on a superlattice that is at least 12 Å across.", "The LO–TO splitting is from Born charges and ε∞ found by perturbation theory with r²SCAN.", "The optical frequencies at Γ are without the shift of the longitudinal modes.", "The sums over the modes are given whether or not the crystal survives to each temperature, and leave out anharmonicity and thermal expansion.", "An instability between the calculated wavevectors could be missed, as could a weak one to a uniform strain.", "The Debye temperature is that of a Debye spectrum with the same mean frequency, and can lie far from the usual one, which rests on the sound waves.", "Wavevectors q are in the reciprocal axes of the conventional cell. After ≡ comes the shortest equivalent one.", "The values leave out spin–orbit coupling.", "The remaining notes are on the crystal's structure and ground state.", "The gap in r²SCAN+rVV10 is typically 20 to 30% too narrow, by our tests."], "values": {"has_imaginary_modes": false, "highest_frequency_cm-1": 364, "optical_frequencies_at_gamma_cm-1": [86, 91, 96, 109, 111, 127, 128, 154, 156, 159, 170, 171, 184, 192, 221, 226, 230, 234, 236, 246, 251, 261, 262, 278, 284, 292, 304, 312, 317, 334], "highest_longitudinal_frequency_at_gamma_cm-1": 364, "frequencies_at_zone_boundary_cm-1": {"q = (0, 0, 1/2)": [36, 38, 68, 81, 87, 87, 111, 112, 131, 132, 151, 152, 159, 172, 175, 184, 192, 222, 225, 232, 234, 234, 246, 250, 262, 262, 278, 284, 293, 305, 311, 322, 362], "q = (1, 0, 0) ≡ (0, 1, 0)": [49, 73, 76, 87, 96, 100, 106, 112, 118, 125, 132, 138, 144, 177, 184, 185, 194, 212, 227, 229, 250, 253, 254, 258, 272, 275, 287, 295, 298, 303, 311, 315, 323], "q = (1/2, 1/2, 0)": [57, 70, 80, 82, 94, 101, 111, 121, 121, 123, 125, 139, 147, 166, 173, 202, 203, 216, 222, 232, 246, 251, 254, 257, 265, 283, 284, 295, 305, 308, 310, 310, 319], "q = (1/2, 1/2, 1/2)": [58, 67, 73, 89, 89, 100, 108, 116, 119, 122, 125, 143, 155, 167, 174, 200, 207, 215, 221, 232, 247, 251, 254, 257, 264, 283, 286, 294, 301, 303, 310, 315, 317], "q = (1, 0, 1/2) ≡ (0, 1, 1/2)": [58, 68, 82, 87, 95, 99, 106, 110, 122, 123, 129, 139, 148, 177, 187, 188, 196, 213, 225, 227, 251, 252, 255, 258, 269, 277, 291, 297, 298, 301, 311, 312, 314]}, "dispersion_cm-1": {"(ζ, 0, 0)": {"ζ = 0": [0, 0, 0, 86, 91, 97, 109, 111, 127, 128, 154, 156, 160, 171, 181, 184, 192, 221, 226, 231, 234, 246, 251, 261, 262, 277, 285, 292, 304, 312, 317, 320, 343], "ζ = 1/2*": [68, 69, 77, 80, 88, 102, 109, 109, 116, 132, 133, 140, 149, 168, 177, 193, 200, 215, 234, 240, 242, 246, 257, 263, 265, 274, 281, 283, 302, 309, 311, 314, 328], "ζ = 1": [49, 73, 76, 87, 96, 100, 106, 112, 118, 125, 132, 138, 144, 177, 184, 185, 194, 212, 227, 229, 250, 253, 254, 258, 272, 275, 287, 295, 298, 303, 311, 315, 323]}, "(0, ζ, 0)": {"ζ = 0": [0, 0, 0, 86, 91, 96, 109, 111, 127, 128, 154, 156, 159, 170, 171, 192, 192, 221, 226, 230, 235, 246, 251, 259, 262, 278, 284, 291, 304, 312, 317, 333, 334], "ζ = 1/2*": [31, 48, 71, 79, 94, 96, 109, 112, 120, 132, 135, 142, 155, 173, 183, 195, 196, 221, 224, 229, 237, 240, 245, 269, 274, 278, 288, 289, 303, 309, 316, 316, 329], "ζ = 1": [49, 73, 76, 87, 96, 100, 106, 112, 118, 125, 132, 138, 144, 177, 184, 185, 194, 212, 227, 229, 250, 253, 254, 258, 272, 275, 287, 295, 298, 303, 311, 315, 323]}, "(0, 0, ζ)": {"ζ = 0": [0, 0, 0, 86, 91, 96, 109, 111, 127, 128, 154, 156, 167, 171, 184, 188, 192, 221, 226, 231, 234, 236, 246, 252, 261, 262, 278, 285, 292, 304, 312, 317, 364], "ζ = 1/4*": [23, 25, 46, 85, 88, 92, 111, 111, 129, 129, 152, 154, 166, 172, 179, 184, 192, 221, 225, 232, 234, 235, 246, 251, 262, 263, 278, 285, 293, 305, 312, 320, 363], "ζ = 1/2": [36, 38, 68, 81, 87, 87, 111, 112, 131, 132, 151, 152, 159, 172, 175, 184, 192, 222, 225, 232, 234, 234, 246, 250, 262, 262, 278, 284, 293, 305, 311, 322, 362]}}, "density_of_states": {"bin_width_cm-1": 20, "percent_of_modes": [0, 1, 3, 5, 8, 8, 9, 5, 5, 6, 3, 8, 8, 8, 7, 11, 2, 0, 0]}, "mean_frequency_cm-1": 196, "mean_frequency_by_element_cm-1": {"K": 118, "Mg": 223, "Sn": 139, "S": 235}, "debye_temperature_of_the_mean_frequency_K": 375, "widest_gap_cm-1": 0, "zero_point_energy_meV_per_atom": 36.4, "vibrational_free_energy_meV_per_atom": {"50 K": 36, "100 K": 33, "200 K": 16, "298 K": -10, "600 K": -134, "1000 K": -358}, "vibrational_entropy_J_per_K_mol_atoms": {"50 K": 2.8, "100 K": 9.4, "200 K": 21.7, "298 K": 30.4, "600 K": 47.1, "1000 K": 59.7}, "isochoric_heat_capacity_J_per_K_mol_atoms": {"50 K": 5.8, "100 K": 13.8, "200 K": 20.8, "298 K": 22.9, "600 K": 24.4, "1000 K": 24.7}, "isochoric_specific_heat_at_298_K_J_per_g_K": 0.474, "mean_on_site_force_constant_N_per_m": {"K": 36, "Mg": 78, "Sn": 180, "S": 114}, "rms_displacement_along_one_axis_at_298_K_Å": {"K": 0.138, "Mg": 0.108, "Sn": 0.091, "S": 0.097}, "rms_displacement_along_one_axis_at_0_K_Å": {"K": 0.064, "Mg": 0.06, "Sn": 0.038, "S": 0.052}, "rms_displacement_by_axis_at_298_K_Å": {"K": {"a": 0.147, "b": 0.149, "c": 0.118}, "Mg": {"a": 0.099, "b": 0.096, "c": 0.124}, "Sn": {"a": 0.081, "b": 0.082, "c": 0.106}, "S": {"a": 0.095, "b": 0.093, "c": 0.102}}}, "structure": {"cell": {"a": 6.476, "b": 11.207, "c": 7.758, "beta": 105.77}, "sites": [["K", "4g", 0, 0.163, 0], ["Mg", "2c", 0, 0, 0.5], ["Sn", "4h", 0, 0.3325, 0.5], ["S", "4i", 0.2797, 0, 0.3099], ["S", "8j", 0.2316, 0.1699, 0.6915]], "relaxed_in": "r²SCAN+rVV10", "starting_structure": "a guess, made by putting other elements into another crystal's structure, and relaxing or resizing it with learned potentials"}, "ground_state": {"method": "r²SCAN+rVV10", "program": "dft", "energy_above_hull_meV_per_atom": 0, "magnetic_order": "none"}, "notes_on_the_results": {"notes": ["For the interpolation, each force constant, apart from the dipoles' part, which is summed by Ewald's method, is shared among its pair's periodic images, with weights that fall as the seventh power of their distance, and the shares are then adjusted to meet Born and Huang's conditions of rotational invariance and zero stress. That leaves the modes at the superlattice's own wavevectors as they were calculated.", "The zone's boundary is listed only where a wave doubles the cell. The softest mode there has 59% of its kinetic energy on Sn and 36% on S, and moves the atoms mostly along b. Sn moves furthest.", "The spectrum has no gap wider than 6 cm⁻¹.", "The dispersion's lines are in the reciprocal axes of the conventional cell, and run from Γ up to the wave that doubles the primitive cell. A point with * is interpolated, which is least sure for the lowest branches, and can make a real mode imaginary, or an imaginary one real. At ζ = 0 the longitudinal modes have their shift for that direction."]}, "run_times": {"this_property": ["r²SCAN+rVV10 single point (11 atoms, 96 k-points): 13 s on 4 vCPUs (AMD EPYC).", "r²SCAN+rVV10 single point, 89 runs: from 6 s (11 atoms, 96 k-points) to 67 s (22 atoms, 48 k-points) on 16 vCPUs, summing to 23 min.", "r²SCAN DFPT permittivity and Born charges with their ground state (11 atoms, 63 k-points, further k-points of its own for the field's response): 35 s on 16 vCPUs (AMD EPYC).", "phonopy, phonon spectrum and thermal properties from given force constants (11 atoms): 6 s on 4 vCPUs (Intel Xeon).", "phonopy, phonon spectrum and thermal properties from given force constants (11 atoms): 14 s on 1 vCPU (Intel Xeon).", "phonopy, phonon density of states from given force constants (11 atoms): 5 s on 1 vCPU (Intel Xeon).", "phonopy, phonon dispersion from given force constants (11 atoms): 1 s on 1 vCPU (Intel Xeon).", "Together these used 6.2 vCPU-hours."]}}